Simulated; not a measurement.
{"property": "local vibrational modes of a defect", "host": "α-quartz SiO₂", "formula": "SiO2", "defect": "Sn on a site of Si paired with an interstitial H", "symbol": "Sn_Si–H_i", "charge": "-1", "space_group_of_the_host": "P3_221", "series": ["Local modes of an interstitial H paired with another defect, in α-quartz SiO₂", "Local modes of Sn_Si–H_i in α-quartz SiO₂, by charge", "Local modes of Sn_Si–H_i(-1) across hosts"], "method": "Every value is calculated by DFT, and not measured, in the plane-wave PAW program VASP 6.6.1, and is in the meta-GGA r²SCAN unless it's under another method's name. The cell has 144 sites, on the lattice of r²SCAN in our DFT code, with one mean-value k-point, a cutoff of 500 eV and the PAW files H_GW, O_GW_new, Si and Sn_d. Its charge has a uniform background, and its forces no correction for that. Each run began with a rough one in PBEsol, from neutral atoms, whose mismatch in charge can set off a BRMIX warning there. The form and spin that it starts from were the lowest at this charge in HSE06, in a search of many sites, shapes and spins in our DFT code, on an earlier build, in which this charge is stable for some Fermi levels. That leaves out states whose carrier spreads into the host's bands. Such a search misses a lower form in about 4% of cases. r²SCAN relaxed that start, and moved the light atom (H#1) by ±0.02 Å along three axes. The other force constants began as the perfect supercell's in r²SCAN, with guessed springs for new bonds. Those that a local mode needs were then calculated, by further moves along it, until at least 95% of it lay along calculated moves. That analysis is by our own code. To compare methods, r²SCAN, the screened hybrid HSE06 and the GGAs PBEsol and RPBE were each set to relax the defect in a cell of 72 sites with one k-point, and to move it there along the highest of those modes, up to three (only the highest of a degenerate set), allowing for a small change in their shape. All keep that one lattice. Each method's own would change its values. A stretch's anharmonic levels solve Schrödinger's equation on r²SCAN's curve along that mode alone. That leaves out its coupling to bends, rotation and the neighbours' own motion, which matters most for H between two atoms or in a strong hydrogen bond. There is no dispersion term, spin–orbit coupling, temperature or zero-point expansion of the lattice.", "lab_check": "For modes of H, r²SCAN passed a check against 43 measured lines, mostly stretches, in Si, Ge, III–V and II–VI compounds and oxides. Taking the anharmonic fundamental where one is given, it was 3.3% off on average and 12% at worst, and its changes between defects in one host were 15% off, with the right sign in all 61 that were over 3%. Ten of those stretches have only a harmonic value, which was 5% too high on average. With the same anharmonic shifts, HSE06 was about 4% off (mostly too high), PBEsol 6% (mostly too low) and RPBE 3%. Over both H and heavier atoms, 45 isotope shifts were 4.6% off. Most of the measured lines were read in abstracts, reviews and tables, and no mode in a gap of the host's bands was among them.", "known_error": "Most defects' modes in such crystals differ by under 3% between this cell and a smaller one. But among those for which the smaller was given up, as here, they differed by up to 15%, and no cell larger than this one was tried. Harder PAW files at 950 eV changed 115 defects' modes by 0.5% on average and 7% at most. Moving every atom changed three defects' by at most 0.2%. A mode near a band's edge can count as local in one cell and not in another, and one can be missed if it's weakly localised, above all in a gap, or if it lies mostly on a displaced neighbour. Under 1,000 cm⁻¹ HSE06's values, which come from its forces, are now and then rough. ", "definitions": "A local mode here lies outside the perfect crystal's phonon bands (over 1% above their top, or in a gap and 2.5% clear of them), and has at least 30% of its kinetic energy on the light atoms and their neighbours. The defect's other atoms may have modes of their own, which are given apart, and only where they were calculated and lie over 2% above the bands. The point group is that of the atoms within about 3 Å of the defect, to 0.05 Å. Modes that it makes degenerate are given as one, at their mean, since the cell's shape and its k-points can split them, and can lower the point group too. Wavenumbers are harmonic unless they're called anharmonic, and are for each element's commonest isotope. Whether a mode shows in infrared absorption or Raman scattering isn't calculated. A light atom's force constants and own wavenumbers are with every other atom held, along its three principal axes, and aren't lines of a spectrum. Its quartiles are those of the wavenumbers among which its kinetic energy along that axis is shared once all atoms move. Inside the host's bands these are rough, since they rest mostly on the perfect crystal's force constants, and are no sharp lines. A small v is a vacancy.", "notes": ["A smaller cell, of 72 sites, was tried first and given up. A light atom's bond came out 0.6% off the search's.", "HSE06 has no value for a mode that may mix strongly with others in that method, or that it found unstable.", "PBEsol has no value for a mode that may mix strongly with others in that method, or that it found unstable.", "RPBE has no value for a mode that may mix strongly with others in that method, or that it found unstable."], "structure_in_r²SCAN": {"shape": "One Sn lies between the sites, with 3 O at 2.04 to 2.08 Å. One H lies between the sites, with 1 O at 0.99 Å. A 4-fold site of Si is empty, 1.35 Å from the Sn and 1.54 Å from the H. Those two atoms are 2.74 Å apart.", "point_group": "C1", "atoms_Å": {"H#1": "0.000 0.000 0.000", "O#2": "-0.889 -0.432 -0.022", "O#3": "1.371 0.702 -0.003", "Sn#4": "1.274 1.475 -1.922", "Si#5": "-2.200 0.298 0.480"}, "largest_force_left_eV/Å": 0.004}, "electrons_in_r²SCAN": {"net_spin_μB": 0, "least_gap_within_one_spin_at_the_k_point_eV": 4.15, "energies_of_other_net_spins_above_it_unrelaxed_with_72_sites_and_one_k_point_eV": {"2 μB": 4.12}}, "top_of_the_host's_phonon_bands_in_r²SCAN": "1226 cm⁻¹, from the force constants of a perfect cell of 144 sites. Those lack the long-range field of the longest longitudinal optical waves, which may lie higher, or in a gap. Without that field a gap among the optical bands can also close, and a mode in it then isn't listed.", "local_modes": [{"r²SCAN_wavenumber_cm⁻¹": 3175, "degeneracy": 1, "lies": "159% above the host's phonon bands", "motion": "It mainly stretches O#2–H#1.", "shares_of_its_kinetic_energy": {"H#1": 0.93, "O#2": 0.07}, "moves_for_a_longest_of_1": {"H#1": "0.91 0.43 -0.01", "O#2": "-0.06 -0.03 0.00"}, "changes_of_bonds_with_those_moves": {"H#1–O#2": 1.07}, "direction_of_H#1's_move": "90° from the c axis", "isotopes_in_r²SCAN": [{"change": "D in place of H at H#1", "wavenumber_cm⁻¹": 2322, "shift_cm⁻¹": -853.0, "ratio_of_H's_to_D's": 1.367}, {"change": "¹⁸O in place of ¹⁶O at O#2", "wavenumber_cm⁻¹": 3164, "shift_cm⁻¹": -11.4}], "anharmonic_in_r²SCAN": {"fundamental_cm⁻¹": "not given, as the stretch pulls on the neighbours too hard for one coordinate to describe it, which makes its harmonic value rough too", "change_in_O#2–H#1_in_Å_and_energy_in_eV": ["-0.269 2.956", "-0.135 0.474", "0.000 0.000", "0.135 0.216", "0.269 0.587", "0.404 0.917", "0.538 1.233", "0.673 1.811"]}, "by_method_with_72_sites_and_one_k_point_cm⁻¹": {"r²SCAN": 3114, "HSE06": 3197, "PBEsol": 2862, "RPBE": 3013}, "methods'_range_as_%_of_their_mean": 11.0}, {"r²SCAN_wavenumber_cm⁻¹": 991, "degeneracy": 1, "lies": "in the gap between the host's phonon bands, from 861 to 1062 cm⁻¹", "motion": "H#1 moves across its bond to O#2: a bend, or wag.", "shares_of_its_kinetic_energy": {"H#1": 0.43, "O#2": 0.26, "Si#5": 0.11, "O#3": 0.06}, "moves_for_a_longest_of_1": {"H#1": "-0.36 0.93 -0.01", "O#2": "0.14 -0.12 -0.06", "O#3": "0.05 -0.05 0.05", "Si#5": "-0.07 0.06 0.04"}, "direction_of_H#1's_move": "89° from the c axis", "isotopes_in_r²SCAN": [{"change": "D in place of H at H#1", "no_value": "It then mixes with other modes, or no longer counts as local."}, {"change": "¹⁸O in place of ¹⁶O at O#2", "wavenumber_cm⁻¹": 974, "shift_cm⁻¹": -17.1}], "note": "In a cell of 72 sites with one k-point it changed its shape, or by over 6%, so its value is less sure, and the methods aren't compared on it."}], "light_atoms_in_r²SCAN": [{"atom": "H#1", "neighbours_Å": {"O#2": 0.989}, "nearest_N_O_or_F_that_it_faces": "O#3, at 1.54 Å from it and 2.53 Å from O#2, with an angle of 178° at the H", "principal_axes": [{"axis": "-0.91 -0.42 0.01", "force_constant_eV/Å²": 35.0, "own_wavenumber_cm⁻¹": 3072, "quartiles_cm⁻¹": [3180, 3180, 3180]}, {"axis": "-0.42 0.90 0.11", "force_constant_eV/Å²": 3.72, "own_wavenumber_cm⁻¹": 1002, "quartiles_cm⁻¹": [990, 990, 1070]}, {"axis": "0.06 -0.10 0.99", "force_constant_eV/Å²": 2.61, "own_wavenumber_cm⁻¹": 840, "quartiles_cm⁻¹": [860, 860, 860]}], "harmonic_zero_point_energy_saved_by_D_meV": 87}], "bonds_by_method_with_72_sites_and_one_k_point_Å": {"H#1–O#2": {"r²SCAN": 0.992, "HSE06": 0.988, "PBEsol": 1.016, "RPBE": 1.001}, "H#1···O#3": {"r²SCAN": 1.529, "HSE06": 1.529, "PBEsol": 1.476, "RPBE": 1.519}}, "host_crystal": {"primitive_cell_Å": ["4.9192 0.0000 0.0000", "-2.4596 4.2602 0.0000", "0.0000 0.0000 5.4160"], "supercell_matrices": {"144 sites": [[-2, 1, 0], [-2, -3, 0], [2, 1, 2]], "72 sites": [[-1, -2, -1], [1, 2, -1], [2, 0, -1]]}}, "run_times": ["r²SCAN relaxation, force constants and local modes, in VASP, in the small cell (73 atoms): 3,065 s on 16 vCPUs (Intel Xeon).", "r²SCAN relaxation, force constants and local modes, in VASP, in the main cell (145 atoms): 10,796 s on 16 vCPUs (Intel Xeon).", "r²SCAN relaxation and displacements, in VASP, in the small cell (73 atoms): 2,272 s on 16 vCPUs (AMD EPYC).", "HSE06 relaxation and displacements, in VASP, in the small cell (73 atoms): 5,569 s on 16 vCPUs (AMD EPYC).", "PBEsol relaxation and displacements, in VASP, in the small cell (73 atoms): 626 s on 16 vCPUs (AMD EPYC).", "RPBE relaxation and displacements, in VASP, in the small cell (73 atoms): 549 s on 16 vCPUs (AMD EPYC).", "r²SCAN single point at another spin, in VASP, in the small cell (73 atoms): 123 s on 16 vCPUs (Intel Xeon)."]}